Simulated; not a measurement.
{"material": "amorphous Si₁₀Ge₆S₈₄", "family": "chalcogenide glasses", "design": {"Ge": 6, "As": 0, "Sb": 0, "Si": 10, "Ga": 0, "chalcogens": {"S": 100}}, "nominal_atomic_percent": {"Si": 10, "Ge": 6, "S": 84.0}, "method": "One small cell of this glass, which a learned potential quenched from the melt. r²SCAN-D3 in the DFT code relaxed the atoms without spin, in a cell whose volume the potential had set, and HSE06 was run on the result. A gap lies between a cell's highest filled and lowest empty levels at Γ. The gap without tail states leaves about four orbitals per hundred atoms out of each band. The formation energy is from the elements' crystals, with no correction. The quench is many orders of magnitude faster than any real melt's, and the glass has no hydrogen or pores, so a deposited film may be denser or lighter. This composition may crystallise or unmix when it is really melted. In tests r²SCAN-D3 lowered the potential's resting cells by 20 to 75 meV/atom, so the potential's structures are approximate.", "check_against_measurements": "None of these values has been checked against measurements.", "atoms_in_the_cell": {"Ge": 5, "S": 68, "Si": 8}, "shows_crystalline_order": false, "formation_energy_ev_per_atom": -0.215, "r2scan_gap_ev": 2.205, "r2scan_gap_without_tail_states_ev": 2.662, "hse06_gap_ev": 2.99, "hse06_gap_without_tail_states_ev": 3.456, "relaxation": {"converged": true, "steps": 34, "energy_change_ev": -3.744, "largest_force_left_ev_per_angstrom": 0.059}, "structure_from_the_learned_potential": {"cubic_cell_side_angstrom": 13.303, "positions_angstrom": {"Ge": [[8.208, 3.532, 10.381], [7.657, 8.263, 4.626], [0.875, 11.052, 3.788], [2.967, 1.614, 1.272], [8.587, 2.524, 0.378]], "S": [[5.687, 10.699, 3.186], [10.652, 9.154, 12.343], [2.333, 9.454, 7.379], [7.556, 9.338, 8.234], [7.165, 8.663, 12.11], [5.618, 5.175, 9.325], [1.109, 4.269, 11.841], [10.667, 8.402, 8.676], [7.446, 7.724, 2.475], [1.99, 8.68, 0.414], [6.284, 12.192, 6.234], [11.884, 1.349, 9.16], [0.363, 2.346, 12.105], [7.169, 0.875, 13.165], [1.63, 0.223, 7.632], [11.481, 9.667, 2.691], [12.984, 11.23, 5.665], [6.268, 7.89, 7.515], [3.304, 8.04, 10.134], [11.545, 12.644, 8.724], [4.037, 3.93, 9.78], [2.667, 6.77, 0.656], [2.699, 7.605, 8.215], [8.494, 10.944, 1.179], [8.684, 11.456, 10.913], [3.7, 2.946, 8.024], [2.208, 9.258, 3.66], [4.083, 2.728, 12.998], [7.201, 1.653, 9.724], [4.776, 1.145, 2.504], [0.534, 3.697, 8.209], [6.763, 2.457, 6.208], [12.988, 6.882, 10.469], [12.703, 1.476, 5.662], [3.86, 10.594, 8.137], [1.357, 5.971, 2.062], [8.817, 10.16, 4.75], [8.727, 6.683, 5.772], [9.942, 12.884, 11.729], [6.813, 5.167, 11.008], [5.674, 8.48, 5.646], [12.545, 11.548, 10.112], [8.034, 0.046, 3.758], [7.027, 3.788, 1.38], [9.187, 3.933, 8.399], [10.217, 1.894, 1.787], [12.685, 5.398, 11.866], [1.405, 2.772, 2.389], [5.669, 9.372, 0.066], [10.153, 6.105, 4.409], [8.769, 8.162, 9.425], [10.412, 7.608, 0.382], [12.826, 11.069, 2.0], [2.46, 4.471, 2.889], [9.25, 0.582, 7.059], [2.053, 12.925, 4.108], [3.906, 10.03, 10.117], [9.755, 3.371, 11.974], [1.627, 1.243, 10.909], [2.305, 12.91, 11.984], [9.636, 4.127, 4.022], [10.849, 3.756, 2.378], [11.787, 12.078, 11.974], [11.5, 6.559, 9.064], [11.874, 7.885, 1.782], [3.023, 9.747, 1.82], [1.772, 13.115, 0.653], [2.234, 3.978, 7.049]], "Si": [[8.107, 2.188, 7.86], [7.201, 11.503, 4.439], [7.565, 0.539, 5.779], [0.078, 1.677, 7.673], [6.892, 9.665, 1.777], [8.719, 10.081, 12.558], [0.707, 13.098, 5.764], [5.768, 2.13, 0.874]]}}, "structure_relaxed_by_dft": {"cubic_cell_side_angstrom": 13.303, "positions_angstrom": {"Ge": [[7.488, 3.788, 10.74], [7.566, 7.98, 4.247], [1.048, 10.625, 3.686], [3.238, 1.729, 1.639], [8.651, 2.774, 0.628]], "S": [[6.055, 11.095, 3.09], [10.464, 8.571, 11.95], [3.163, 10.231, 7.775], [6.947, 8.365, 8.342], [7.062, 9.077, 11.993], [5.043, 6.07, 10.112], [0.395, 4.522, 11.967], [10.298, 7.975, 7.975], [7.174, 7.862, 2.069], [2.486, 8.287, 0.537], [6.255, 11.627, 6.442], [12.077, 1.513, 8.594], [13.111, 2.534, 12.168], [7.261, 1.065, 0.433], [1.851, 0.454, 7.049], [11.84, 9.007, 2.679], [0.04, 10.914, 5.655], [5.945, 7.027, 7.044], [1.741, 8.9, 10.28], [11.675, 12.741, 8.37], [3.296, 4.988, 10.197], [2.915, 6.306, 0.557], [2.675, 8.385, 8.554], [8.996, 10.76, 1.079], [9.235, 11.512, 10.886], [3.417, 3.428, 8.824], [2.357, 8.846, 3.808], [4.318, 3.175, 0.343], [6.285, 1.947, 10.354], [4.969, 1.388, 3.031], [0.574, 3.834, 7.088], [6.062, 1.876, 6.673], [12.883, 6.485, 9.303], [12.573, 1.026, 5.148], [4.347, 10.661, 9.452], [1.381, 5.624, 1.852], [8.869, 9.754, 4.757], [8.512, 6.116, 5.026], [11.011, 12.431, 11.605], [6.305, 5.467, 11.624], [5.605, 8.105, 5.342], [13.123, 11.641, 9.129], [8.461, 13.204, 4.659], [7.316, 4.042, 1.891], [8.147, 4.04, 8.626], [10.528, 2.239, 1.721], [12.293, 5.78, 11.172], [1.522, 2.555, 2.808], [5.819, 10.225, 13.215], [10.475, 6.389, 4.328], [8.585, 7.557, 9.165], [10.319, 7.325, 0.296], [12.893, 10.652, 1.994], [2.177, 4.444, 3.293], [8.572, 0.481, 8.15], [2.135, 12.574, 3.722], [2.913, 10.66, 10.852], [9.336, 3.6, 11.981], [0.879, 1.233, 10.999], [2.751, 0.913, 11.795], [11.338, 4.616, 3.934], [11.39, 4.092, 1.899], [12.558, 11.262, 11.245], [11.363, 6.236, 7.935], [12.088, 7.512, 1.282], [3.478, 9.178, 2.102], [2.608, 13.287, 0.324], [2.643, 4.013, 7.031]], "Si": [[7.235, 2.116, 8.446], [7.438, 11.327, 4.693], [7.334, 0.167, 6.459], [0.144, 1.727, 6.969], [7.081, 9.953, 1.613], [8.953, 10.028, 12.38], [0.825, 12.89, 5.389], [5.974, 2.433, 1.476]]}}, "run_times": ["a learned potential's quench at 0.5 K/ps in LAMMPS, 4 melts to a run, 4 runs (400 atoms): 6,752 to 7,131 s each on 4 vCPUs (AMD EPYC).", "a learned potential's quench of 6 small cells in LAMMPS (80 atoms): 344 s on 4 vCPUs (AMD EPYC).", "r²SCAN-D3 relaxation, 6 runs (78 to 81 atoms): 97 to 330 s each on 16 vCPUs (AMD EPYC, Intel Xeon).", "r²SCAN-D3 single point, 6 runs (78 to 81 atoms): 6 to 10 s each on 16 vCPUs (AMD EPYC, Intel Xeon).", "HSE06 single point, 6 runs (78 to 81 atoms): 15 to 44 s each on 16 vCPUs (AMD EPYC, Intel Xeon)."]}